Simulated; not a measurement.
{"material": "amorphous Ge₂₀Sb₁₁Te₃₅.₉Se₃₃.₁", "family": "chalcogenide glasses", "design": {"Ge": 20, "As": 0, "Sb": 11, "Si": 0, "Ga": 0, "chalcogens": {"Te": 52, "Se": 48}}, "nominal_atomic_percent": {"Ge": 20, "Sb": 11, "Te": 35.88, "Se": 33.12}, "method": "One small cell of this glass, which a learned potential quenched from the melt. r²SCAN-D3 in the DFT code relaxed the atoms without spin, in a cell whose volume the potential had set, and HSE06 was run on the result. A gap lies between a cell's highest filled and lowest empty levels at Γ. The gap without tail states leaves about four orbitals per hundred atoms out of each band. The formation energy is from the elements' crystals, with no correction. The quench is many orders of magnitude faster than any real melt's, and the glass has no hydrogen or pores, so a deposited film may be denser or lighter. This composition may crystallise or unmix when it is really melted. In tests r²SCAN-D3 lowered the potential's resting cells by 20 to 75 meV/atom, so the potential's structures are approximate.", "check_against_measurements": "None of these values has been checked against measurements.", "atoms_in_the_cell": {"Ge": 16, "Sb": 8, "Se": 26, "Te": 29}, "shows_crystalline_order": false, "formation_energy_ev_per_atom": -0.081, "r2scan_gap_ev": 0.752, "r2scan_gap_without_tail_states_ev": 1.35, "hse06_gap_ev": 1.108, "hse06_gap_without_tail_states_ev": 1.779, "relaxation": {"converged": true, "steps": 17, "energy_change_ev": -2.409, "largest_force_left_ev_per_angstrom": 0.024}, "structure_from_the_learned_potential": {"cubic_cell_side_angstrom": 13.831, "positions_angstrom": {"Ge": [[9.867, 1.385, 13.508], [12.243, 4.716, 12.704], [8.838, 13.668, 4.672], [4.564, 5.43, 7.79], [8.108, 0.987, 10.019], [12.188, 7.139, 4.238], [9.138, 4.82, 0.521], [6.104, 3.12, 3.692], [13.652, 10.113, 2.978], [12.049, 13.491, 2.392], [1.671, 2.322, 7.082], [7.068, 8.888, 12.505], [3.001, 10.026, 4.622], [9.565, 6.498, 11.2], [5.352, 1.008, 7.103], [7.27, 2.552, 6.887]], "Sb": [[8.324, 9.02, 8.292], [3.001, 5.144, 10.922], [8.543, 10.95, 1.859], [0.295, 1.879, 13.503], [0.757, 8.257, 10.882], [1.609, 1.796, 3.656], [10.409, 5.314, 6.641], [5.716, 12.02, 4.403]], "Se": [[5.418, 5.363, 10.055], [11.294, 5.786, 0.74], [8.443, 4.599, 12.102], [8.167, 3.16, 9.02], [7.729, 13.389, 2.556], [8.938, 2.17, 5.155], [10.407, 5.572, 4.019], [8.504, 6.554, 9.051], [6.367, 4.502, 5.85], [7.776, 1.062, 12.393], [3.573, 11.323, 2.746], [11.453, 9.205, 3.237], [4.751, 1.14, 4.594], [0.227, 12.266, 1.974], [1.614, 3.857, 5.268], [0.695, 10.113, 5.193], [11.857, 5.954, 10.714], [9.421, 8.47, 12.547], [10.806, 13.095, 0.354], [4.171, 11.15, 6.364], [9.255, 2.691, 1.587], [7.621, 12.545, 6.325], [0.671, 4.445, 13.373], [3.757, 2.497, 8.243], [2.95, 7.491, 12.041], [11.734, 2.35, 12.176]], "Te": [[2.156, 9.226, 8.616], [6.225, 9.513, 10.126], [1.188, 0.086, 5.865], [13.642, 2.825, 8.847], [2.069, 1.457, 11.239], [11.74, 2.79, 6.858], [6.553, 11.134, 13.724], [3.962, 4.402, 2.53], [5.374, 7.801, 6.785], [6.017, 13.415, 9.362], [11.209, 12.665, 4.716], [10.014, 11.622, 10.996], [3.733, 7.487, 4.612], [5.741, 7.001, 13.793], [13.798, 12.265, 10.335], [7.097, 9.557, 3.827], [2.465, 11.946, 9.218], [0.632, 6.353, 3.16], [0.428, 10.576, 12.481], [12.729, 2.204, 2.697], [3.711, 13.353, 12.392], [7.593, 6.4, 1.92], [10.378, 13.772, 9.33], [0.993, 8.418, 1.37], [10.963, 9.735, 9.226], [1.93, 5.914, 8.379], [4.758, 3.174, 0.228], [4.168, 0.587, 1.065], [12.466, 7.196, 6.847]]}}, "structure_relaxed_by_dft": {"cubic_cell_side_angstrom": 13.831, "positions_angstrom": {"Ge": [[9.81, 1.4, 13.348], [12.056, 4.58, 12.516], [8.728, 0.181, 4.635], [4.946, 5.994, 8.072], [8.166, 0.845, 9.802], [12.308, 6.994, 4.204], [9.084, 4.928, 0.492], [5.576, 3.44, 3.582], [13.695, 9.987, 2.977], [12.12, 13.647, 2.368], [1.617, 2.251, 7.018], [7.088, 8.817, 12.712], [3.027, 9.916, 4.71], [9.463, 6.557, 11.12], [5.421, 1.109, 7.073], [7.143, 2.828, 6.964]], "Sb": [[8.348, 9.252, 8.447], [2.803, 5.051, 10.536], [8.907, 11.079, 2.202], [13.825, 1.531, 13.171], [0.588, 8.371, 10.416], [2.038, 1.563, 3.72], [10.432, 5.087, 6.546], [5.719, 11.833, 4.112]], "Se": [[5.362, 5.389, 10.296], [11.322, 5.723, 0.594], [8.289, 4.732, 12.108], [8.182, 3.114, 9.064], [7.956, 13.537, 2.431], [8.612, 2.57, 5.012], [10.645, 5.321, 3.931], [8.449, 6.706, 8.982], [6.316, 4.972, 6.324], [7.848, 0.695, 12.185], [3.767, 10.564, 2.59], [11.512, 9.063, 3.296], [4.737, 1.215, 4.676], [0.143, 12.165, 2.015], [1.741, 3.724, 5.151], [0.687, 9.962, 5.205], [11.726, 5.962, 10.616], [9.431, 8.414, 12.587], [10.977, 13.256, 0.25], [4.19, 11.38, 6.182], [9.159, 2.694, 1.384], [7.397, 13.048, 6.283], [0.49, 4.093, 12.895], [3.606, 2.237, 8.294], [2.411, 7.227, 11.926], [11.207, 2.474, 11.722]], "Te": [[2.086, 10.0, 8.688], [6.265, 9.686, 10.377], [1.038, 0.007, 5.917], [13.634, 2.981, 8.744], [2.645, 1.519, 12.103], [11.686, 2.535, 6.887], [6.933, 11.08, 0.119], [3.431, 4.084, 1.962], [5.392, 8.441, 7.309], [5.925, 13.446, 9.287], [11.126, 13.013, 4.699], [10.013, 11.621, 10.819], [4.039, 7.524, 5.01], [5.671, 6.935, 0.102], [13.44, 12.481, 10.765], [7.604, 9.698, 4.258], [2.212, 12.531, 9.799], [0.78, 6.333, 3.078], [13.746, 10.261, 12.404], [13.209, 2.177, 2.202], [3.557, 12.869, 12.758], [7.579, 6.476, 1.981], [10.487, 13.756, 9.105], [1.005, 8.386, 1.266], [11.098, 9.717, 9.164], [2.349, 5.981, 7.872], [5.4, 2.435, 0.922], [4.384, 13.739, 1.498], [12.52, 6.974, 6.798]]}}, "run_times": ["a learned potential's quench at 0.5 K/ps in LAMMPS, 4 melts to a run, 4 runs (399 to 401 atoms): 4,671 to 7,175 s each on 4 vCPUs (AMD EPYC, Intel Xeon).", "a learned potential's quench of 6 small cells in LAMMPS (78 atoms): 210 s on 4 vCPUs (AMD EPYC).", "r²SCAN-D3 relaxation, 6 runs (78 to 82 atoms): 235 to 442 s each on 16 vCPUs (Intel Xeon).", "r²SCAN-D3 single point, 6 runs (78 to 82 atoms): 13 to 33 s each on 16 vCPUs (Intel Xeon).", "HSE06 single point, 6 runs (78 to 82 atoms): 53 to 115 s each on 16 vCPUs (Intel Xeon)."]}